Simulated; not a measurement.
{"property": "nucleation of a metal on a surface: a small cluster, flat against heaped", "metal": "Ir", "atoms": 2, "substrate": "hydroxylated α-Al₂O₃(0001), with 15.3 bridging OH per nm²", "series": ["Ir clusters on hydroxylated α-Al₂O₃(0001), with 15.3 bridging OH per nm², by the number of atoms", "Clusters of 2 atoms on hydroxylated α-Al₂O₃(0001), with 15.3 bridging OH per nm², by the metal", "Clusters of 2 Ir atoms, by the substrate"], "slab": "The slab was cut from the bulk crystal, with 4 Al–O₃–Al layers, of which the lowest is held. Each outer Al was replaced by three H. Its back is bare and relaxed. Its cell has 154 atoms.", "method": "Plane-wave PAW DFT, with a dipole correction, a 2×2 k-mesh and 0.03 eV of Gaussian smearing, from which the energies are extrapolated to none. r²SCAN+rVV10 (cutoff 570 eV) chose the structures. PBEsol (510 eV) and rev-vdW-DF2 (510 eV) relaxed those again wherever they give a value, with no wider search. All are on r²SCAN+rVV10's lattice. HSE06+D3(BJ) (510 eV) gives single points on r²SCAN+rVV10's structures. In the DFT code each final energy had a search for lower electronic states with collinear spins, which doesn't try every magnetic order. There is no spin–orbit, zero-point or thermal term, and no vibrations were calculated. The free atom is in each method's lowest state, which needn't be the real atom's.", "search": "The learned potentials PET-MAD-S v1.6.0 and PET-OMat-S v1.0.0 (with D3) and a third one relaxed 350 random, grown and altered starts, and any that split or came within 4.3 Å of its periodic image was dropped. r²SCAN+rVV10 at 450 eV on a 1×1 k-mesh shifted off Γ began to relax 15 of their low structures, and went on with 4, of which 1 had the full settings. A potential also chose some of the relaxations' steps, but every structure here ends on DFT's own forces (at most 0.06 eV/Å, or 0.08 in the other relaxed methods).", "definitions": "A cluster is heaped if an atom sits on top of others, or stands over 1.2 Å above one and clearly further from the slab, so an upright one counts. Any other is called flat, and can be tilted, puckered or even three-dimensional. Either may be a saddle. One under which a bond of the slab has parted counts apart, as reacted. Reactions, alloying and defects weren't searched for. But for their difference, the energies are of the lower of flat and heaped, and a positive binding is a gain.", "known_errors": "This method missed our own marks against measurements. In r²SCAN+rVV10, dimers' binding on metals had a median error of 47% (0.09 eV; always guessing the measured median gives 34%), too strong in 6 of 14, with the right sign in 10 of 11 changes over 0.1 eV. Lone atoms' binding, nearly all on metals, had a median error of 26% (0.53 eV; always guessing the measured median gives 15%), too strong in 21 of 26, with the right sign in 48 of 62 changes over 0.1 eV. Whether the flat cluster of six is the lower gave the observed wetting in 50 of 59 pairs, and wrongly said 'wets' in 9 and 'does not wet' in 0, while guessing that metals alone are wetted gets 50. No nitride, silica or passivated face was among these. A search of twice the effort from another seed, on 25 random pairs of this sort, ended over 0.1 eV lower for 8 of 129 structures and as much higher for 1 (by at most 1.2 eV, or 11% of that one's binding against free atoms). It found 6 forms that the first hadn't, and missed 3. With a denser mesh (and a metal one layer thicker) or a wider sheet, the binding per atom of 12 clusters of four against free atoms moved by at most 0.09 eV (2%). Heaped less flat moved by at most 0.11 eV (10% of its mean size), but for one case whose new search missed the lowest heap, by 2.0 eV.", "doubts": ["Some of these results are doubtful; see the notes after them."], "energies_eV": {"binding per atom, against lone adatoms": {"r²SCAN+rVV10": 1.64, "PBEsol": 1.82, "rev-vdW-DF2": 1.71, "HSE06+D3(BJ)": 1.39}, "binding of the last atom, against a lone adatom": {"r²SCAN+rVV10": 3.28, "PBEsol": 3.64, "rev-vdW-DF2": 3.42, "HSE06+D3(BJ)": 2.78}, "energy per atom over the bulk metal": {"r²SCAN+rVV10": 4.54, "PBEsol": 4.81, "rev-vdW-DF2": 4.42}, "binding per atom, against free atoms": {"r²SCAN+rVV10": 3.04, "PBEsol": 3.56, "rev-vdW-DF2": 3.29, "HSE06+D3(BJ)": 2.75}}, "agreement_on_the_sign": {"binding per atom, against lone adatoms": "all 4 methods agree"}, "forms_not_found": {"flat": "Of the flat structures that r²SCAN+rVV10 followed, 7 became heaped."}, "structures_in_r²SCAN+rVV10": {"surface_cell_ang": [[12.58, 0.0], [-6.29, 10.89]], "heaped": {"shape": "a line", "raised_atoms": 1, "distances_between_neighbours_ang": [2.23], "each_atom's_nearest_in_the_slab_ang": ["H 3.80", "O 2.12"], "heights_over_the_clean_slab's_highest_atom_but_H_ang": [4.26, 2.08], "largest_move_of_a_slab_atom_but_H_ang": 0.09, "bader_charge_e": -0.08, "atoms'_Hirshfeld_moments_muB": [2.3, 1.6], "moment_of_the_cell_muB": 4.0, "highest_filled_and_lowest_empty_level_on_the_mesh_from_the_vacuum_eV": [-4.4, -3.6], "binding_within_the_cluster_lifted_off_and_frozen_eV": 4.09, "binding_of_that_frozen_cluster_to_the_slab_eV": 1.99, "distance_to_its_periodic_image_ang": 12.3, "atoms_from_its_middle_ang": ["Ir -0.23 -0.04 1.09", "Ir 0.23 0.04 -1.09"], "nearest_slab_atoms_ang": ["O 0.56 0.20 -3.17", "H -1.91 -0.03 -2.32", "H -0.92 1.94 -2.31", "H 1.32 0.83 -3.26", "H 0.10 -2.71 -2.33", "H 2.55 -1.61 -2.31", "O -2.06 -0.25 -3.25", "O -0.25 -2.46 -3.19", "O -1.16 2.18 -3.22"]}}, "states_in_HSE06+D3(BJ)": {"heaped": {"moment_of_the_cell_muB": 4.0, "highest_filled_and_lowest_empty_level_on_the_mesh_from_the_vacuum_eV": [-4.94, -3.06]}, "clean slab": {"band_edges_from_the_vacuum_on_a_3x3_mesh_through_Gamma_eV": [-6.32, -0.63]}}, "lone_adatom": {"binding_against_the_free_atom_eV": {"r²SCAN+rVV10": 1.4, "PBEsol": 1.75, "rev-vdW-DF2": 1.58, "HSE06+D3(BJ)": 1.36}, "in_r²SCAN+rVV10": {"each_atom's_nearest_in_the_slab_ang": ["O 2.01"], "heights_over_the_clean_slab's_highest_atom_but_H_ang": [2.01], "largest_move_of_a_slab_atom_but_H_ang": 0.11, "bader_charge_e": -0.13, "atoms'_Hirshfeld_moments_muB": [1.0], "moment_of_the_cell_muB": 1.0, "highest_filled_and_lowest_empty_level_on_the_mesh_from_the_vacuum_eV": [-4.52, -3.16]}}, "free_atom's_unpaired_electrons": {"r²SCAN+rVV10": 3.0, "PBEsol": 3.0, "rev-vdW-DF2": 3.0, "HSE06+D3(BJ)": 3.0}, "bulk_metal_cohesive_energy_eV": {"r²SCAN+rVV10": 7.58, "PBEsol": 8.38, "rev-vdW-DF2": 7.71}, "clean_slab_in_r²SCAN+rVV10": {"band_edges_from_the_vacuum_on_a_3x3_mesh_through_Gamma_eV": [-5.57, -0.57]}, "notes_on_the_results": {"doubts": ["The lone adatom is only metastable. A separate search found one that stretches or opens a bond of the surface, and is more strongly bound by 1.29 eV in PBEsol (43% of its binding), 1.54 eV in r²SCAN+rVV10 (52% of its binding) and 1.18 eV in rev-vdW-DF2 (43% of its binding)."]}, "run_times": ["relaxations with a learned potential, and not DFT, 4 runs (155 to 156 atoms): 1 to 13 s each on one shared H100.", "search for a cluster's structures on the learned potential PET-MAD-S v1.6.0, 2 runs (155 to 156 atoms): 441 to 1,084 s each on 8 vCPUs (AMD EPYC).", "search for a cluster's structures on the learned potential PET-OMat-S v1.0.0, 2 runs (155 to 156 atoms): 1,195 to 2,187 s each on 8 vCPUs (AMD EPYC).", "r²SCAN+rVV10 points of a first look at a cluster (first steps chosen on PET-MAD-S v1.6.0, corrected to them), in the DFT code, 6 runs (155 to 156 atoms): 315 to 1,067 s each on 8 vCPUs (AMD EPYC, Intel Xeon).", "r²SCAN+rVV10 points of a first look at a cluster (first steps chosen on PET-OMat-S v1.0.0, corrected to them), in the DFT code, 11 runs (155 to 156 atoms): 247 to 669 s each on 8 vCPUs (AMD EPYC, Intel Xeon).", "r²SCAN+rVV10 points of a first look at a cluster, in the DFT code, 5 runs (155 to 156 atoms): 374 to 841 s each on 8 vCPUs (AMD EPYC, Intel Xeon).", "r²SCAN+rVV10 points that relax a cluster, in the DFT code, 2 runs (155 to 156 atoms): 121 to 330 s each on 8 vCPUs (Intel Xeon).", "r²SCAN+rVV10 points that relax a cluster (first steps chosen on PET-OMat-S v1.0.0, corrected to them), in the DFT code, 2 runs (155 to 156 atoms): 352 to 588 s each on 8 vCPUs (Intel Xeon).", "r²SCAN+rVV10 points that relax a cluster (first steps chosen on PET-MAD-S v1.6.0, corrected to them), in the DFT code, 4 runs (155 to 156 atoms): 291 to 1,648 s each on 8 vCPUs (AMD EPYC, Intel Xeon).", "r²SCAN+rVV10 points that relax a cluster, with the search for lower states, in the DFT code, 2 runs (155 to 156 atoms): 1,647 to 1,988 s each on 16 vCPUs (AMD EPYC, Intel Xeon).", "PBEsol points that relax a cluster, with the search for lower states, in the DFT code (156 atoms): 683 s on 16 vCPUs (AMD EPYC).", "rev-vdW-DF2 points that relax a cluster, with the search for lower states, in the DFT code (156 atoms): 688 s on 16 vCPUs (AMD EPYC).", "HSE06+D3(BJ) single point of a cluster on its slab, with the search for lower states, in the DFT code, 2 runs (155 to 156 atoms): 98 to 224 s each on one H200.", "r²SCAN+rVV10 single points of a cluster lifted off its slab, with the search for lower states, in the DFT code (2 atoms): 219 s on 8 vCPUs (AMD EPYC).", "r²SCAN+rVV10 relaxation of a clean slab (154 atoms): 156 s on 16 vCPUs (AMD EPYC).", "test of whether clusters break a slab's bonds, on the learned potential PET-MAD-S v1.6.0 (158 atoms): 526 s on 4 vCPUs (AMD EPYC).", "test of whether clusters break a slab's bonds, on the learned potential PET-OMat-S v1.0.0 (158 atoms): 604 s on 4 vCPUs (AMD EPYC).", "drawing of a cluster's random starts, 14 runs (155 to 160 atoms): 2 to 4 s each on 4 vCPUs (AMD EPYC).", "r²SCAN+rVV10 points that relax a cluster, with the search for lower states (first steps chosen on PET-MAD-S v1.6.0, corrected to them), in the DFT code (155 atoms): 846 s on 16 vCPUs (Intel Xeon).", "PBEsol relaxation of a clean slab, 2 runs (154 atoms): 37 to 89 s each on 16 vCPUs (AMD EPYC).", "PBEsol points that relax a cluster, with the search for lower states (first steps chosen on PET-MAD-S v1.6.0, corrected to them), in the DFT code (155 atoms): 489 s on 16 vCPUs (Intel Xeon).", "rev-vdW-DF2 relaxation of a clean slab, 2 runs (154 atoms): 47 to 117 s each on 16 vCPUs (AMD EPYC).", "rev-vdW-DF2 points that relax a cluster, with the search for lower states (first steps chosen on PET-MAD-S v1.6.0, corrected to them), in the DFT code (155 atoms): 289 s on 16 vCPUs (AMD EPYC).", "r²SCAN+rVV10 single point of a clean slab, with the search for lower states, in the DFT code (154 atoms): 119 s on 16 vCPUs (AMD EPYC).", "r²SCAN+rVV10 states of a free atom in the DFT code (1 atoms): 242 s on 8 vCPUs (AMD EPYC).", "r²SCAN+rVV10 relaxation of a bulk metal in the DFT code (1 atoms): 12 s on 8 vCPUs (AMD EPYC).", "r²SCAN+rVV10 single point of a clean slab, for its band edges, in the DFT code (154 atoms): 10 s on one H200.", "PBEsol single point of a clean slab, with the search for lower states, in the DFT code (154 atoms): 77 s on 16 vCPUs (AMD EPYC).", "PBEsol states of a free atom in the DFT code (1 atoms): 33 s on 8 vCPUs (AMD EPYC).", "PBEsol relaxation of a bulk metal in the DFT code (1 atoms): 8 s on 8 vCPUs (AMD EPYC).", "rev-vdW-DF2 single point of a clean slab, with the search for lower states, in the DFT code (154 atoms): 87 s on 16 vCPUs (AMD EPYC).", "rev-vdW-DF2 states of a free atom in the DFT code (1 atoms): 81 s on 8 vCPUs (AMD EPYC).", "rev-vdW-DF2 relaxation of a bulk metal in the DFT code (1 atoms): 10 s on 8 vCPUs (AMD EPYC).", "HSE06+D3(BJ) single point of a clean slab, with the search for lower states, in the DFT code (154 atoms): 43 s on one H200.", "HSE06+D3(BJ) states of a free atom in the DFT code (1 atoms): 86 s on 8 vCPUs (AMD EPYC).", "HSE06+D3(BJ) single point of a clean slab, for its band edges, in the DFT code (154 atoms): 13 s on one H100."]}